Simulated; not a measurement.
{"formula": "Ag3PS3", "space_group": "C2/c", "property": "Bader charges", "method": {"name": "r²SCAN, with Bader's analysis of the density", "program": "our DFT code", "known_error": "In our tests on over 100 crystals, our DFT code's and VASP's mean charges of an element differed by 0.01 e in the median, and by about 0.3 e at most, in perchlorates, where our DFT code's match a calculation with all the electrons."}, "notes": ["Sites are numbered by element in the order of the structure's list, and are given only where an element's atoms differ by 0.05 e or more.", "A Bader charge is not an oxidation state: in a salt it's usually smaller, and in an alloy it also counts how the atoms share the space.", "Our own script averages the atoms' charges, and gives any maximum of the density on a bond between two like atoms of a non-metal or metalloid to those atoms.", "The remaining notes are on the crystal's structure and ground state.", "r²SCAN puts Cu's and Ag's filled d levels too high, so such a compound's gap is typically 0.6 to 1.1 eV too narrow, and can close."], "caution": "The crystal's structure or ground state is in some doubt; see the notes after the results.", "structure": {"cell": {"a": 12.092, "b": 6.002, "c": 17.378, "beta": 109.82}, "sites": [["Ag", "8f", 0.0379, 0.0801, 0.4336], ["Ag", "8f", 0.1181, 0.4177, 0.9329], ["Ag", "8f", 0.1685, -0.004, 0.2124], ["P", "8f", 0.1765, 0.4951, 0.5791], ["S", "8f", 0.0815, 0.418, 0.1556], ["S", "8f", 0.1522, 0.0898, 0.8478], ["S", "8f", 0.1806, 0.14, 0.5807]], "relaxed_in": "r²SCAN", "starting_structure": "a guess, made by putting other elements into another crystal's structure, and relaxing or resizing it with learned potentials"}, "values": {"mean_charges_e": {"Ag": 0.41, "P": 0.92, "S": -0.71}, "charges_of_unlike_sites_e": {"Ag1": 0.41, "Ag2": 0.37, "Ag3": 0.44}, "mean_basin_volumes_Å3": {"Ag": 20.4, "P": 14.0, "S": 24.4}}, "ground_state": {"method": "r²SCAN", "program": "our DFT code", "energy_above_hull_meV_per_atom": 31, "magnetic_order": "none"}, "notes_on_the_results": {"notes": ["The remaining notes are on the crystal's structure and ground state.", "Learned potentials relaxed some other structures of this formula and put them higher, and DFT didn't calculate them, so one may still be lower."]}, "run_times": {"this_property": ["Our DFT code, r²SCAN single point with Bader charges (28 atoms, 72 k-points): 19 s on 16 vCPUs (AMD EPYC)."]}}